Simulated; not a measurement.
{"formula": "NaBi(CO3)2", "space_group": "Pmc2_1", "property": "effective masses", "method": {"name": "r²SCAN without spin–orbit coupling or phonons, as the bare bands' conductivity masses, averaged over each edge's carriers at 300 K", "program": "The DFT code and BoltzTraP2 26.3.1"}, "notes": ["A carrier's mass is the harmonic mean over directions.", "The distance to the next band is the least at one k-point, among the states within 0.1 eV of the edge.", "Spin–orbit coupling on its heavy atoms can change the masses markedly.", "Coordinates of k are in the reciprocal axes of the conventional cell.", "The remaining notes are on the crystal's structure and ground state.", "With spin–orbit coupling a gap in r²SCAN is usually too narrow, so it needn't be nearer the real one than the gap without."], "caution": "Some of these results are doubtful; see the notes after them.", "structure": {"cell": {"a": 5.161, "b": 6.532, "c": 7.002}, "sites": [["Na", "2a", 0, 0.0479, 0], ["Bi", "2b", 0.5, 0.3537, 0.3304], ["C", "2a", 0, 0.4827, 0.9716], ["C", "2b", 0.5, 0.0743, 0.7145], ["O", "2a", 0, 0.3365, 0.4006], ["O", "2b", 0.5, 0.2537, 0.6349], ["O", "4c", 0.2183, 0.3921, 0.0016], ["O", "4c", 0.288, 0.0165, 0.2545]], "relaxed_in": "r²SCAN", "starting_structure": "a guess, made by putting other elements into another crystal's structure, and relaxing or resizing it with learned potentials"}, "values": {"electron_mass_mₑ": 1.2, "electron_masses_by_direction_mₑ": {"along b": 0.85, "along a": 0.92, "along c": 5.0}, "electron_density_of_states_mass_mₑ": 1.6, "effective_density_of_conduction_states_at_300_K_per_cm3": 5e+19, "conduction_bottom_at": "zone-boundary point k = (0, 0.5, 0)", "distance_to_the_next_conduction_band_eV": 0.16, "hole_mass_mₑ": 4.3, "hole_masses_by_direction_mₑ": {"along a": 2.1, "along b": 5.7, "along c": 21}, "hole_density_of_states_mass_mₑ": 5.2, "effective_density_of_valence_states_at_300_K_per_cm3": 3e+20, "valence_top_at": "zone-boundary point k = (0, 0.5, 0)", "distance_to_the_next_valence_band_eV": 0.0}, "ground_state": {"method": "r²SCAN", "program": "dft", "energy_above_hull_meV_per_atom": 5, "magnetic_order": "none"}, "notes_on_the_results": {"notes": ["The remaining notes are on the crystal's structure and ground state.", "The crystal lies 5 meV per atom above another structure of this formula, one from our own calculations in space group P2_1.", "Without spin–orbit coupling, a wide gap in r²SCAN of an oxide of Bi is typically within about 10% of the measured edge of absorption."], "on_the_method": {"known_error": "We have no test on bands as narrow as its holes', whose masses depend strongly on the functional, and whose real carriers often hop as small polarons."}}, "run_times": {"this_property": ["r²SCAN single point with band energies, 5 runs (20 atoms, 48 k-points): from 12 s (bands at 249 k-points) to 37 s (bands at 320 k-points) on 16 vCPUs (Intel Xeon), summing to 2.1 min.", "BoltzTraP2, band interpolation and Boltzmann transport (20 atoms, 6 bands, 540 irreducible k-points): 6 s on 4 vCPUs (AMD EPYC).", "Together these used 34 vCPU-minutes."]}}